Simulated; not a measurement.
{"material": "P-3m1 CaMg₂Sb₂(0001) on P-4m2 InGaAs₂(100) [zincblende (110)]", "family": "junctions of semiconductors and insulators", "design": {"substrate": "InGaAs2", "film": "CaMg2Sb2", "fit": 1}, "method": "One abrupt interface between two stoichiometric slabs in vacuum, at 0 K, with the film strained to the substrate. Indices are on the axes of each space group's standard setting. Each crystal was relaxed beforehand in r²SCAN+rVV10 in VASP. The learned potential PET-MAD ranked its faces and endings, and with D3 chose the arrangement, and but for magnetic metals and some other magnets set the film's thinning and inner displacements and each slab's far face, which DFT holds as they are. r²SCAN+rVV10 in our DFT code (PAW, 480 eV, dipole correction) relaxed up to 6 Å on each side of the interface, and the same atoms of each slab alone, for up to three pairs of endings. The values are those of the pair with the highest work of separation less the cost of its two cuts, which is the potential's less what the bare slabs gain in DFT. Band edges are those of the unstrained bulk crystals in HSE06, plus any spin–orbit shift from r²SCAN in VASP, lined up by the atoms' potentials in each slab's middle, and followed to the interface along any field there.", "check_against_measurements": {"summary": "The valence offsets were compared with published measurements on 103 pairs, whatever face was measured, and the conduction offsets on 40, many of them derived from measured gaps. They were 0.91 and 0.93 eV off (root mean square). Half of the valence offsets were within 0.38 eV, but 19 missed by over 1 eV, and the worst by 3.9 eV. Sorted afterwards, those with a face that is said to be made neutral by a partly filled plane, or with a warning of a field, did no better than predicting no change, and those with a gap of over 6 eV were about 1.2 eV off. The work and the dipole are unchecked. About a fifth of the library was added after this comparison: most of its magnets, ordered alloys and semimetals, every crystal of over 24 atoms, and those with Pr, Nd or a noble gas.", "properties": {"valence offset": {"bar": "missed, with a mean error in a change of 0.92 eV, against a bar of 0.35 and 1.76 for predicting no change", "least_change_taken_as_resolved": "0.95 eV"}, "conduction offset": {"bar": "missed, with a mean error in a change of 0.70 eV, against a bar of 0.35 and 1.42 for predicting no change", "least_change_taken_as_resolved": "0.95 eV"}}}, "warnings": ["Under this face, InGaAs₂'s ordered cell has planes with unlike shares of In and Ga, where a random alloy's are alike. So its bare levels and the values belong to this ordering and ending, and needn't be the alloy's.", "InGaAs₂ is a small ordered cell, which stands for a crystal whose mixed atoms are usually disordered. Its gap and band edges may differ from a random one's by a few tenths of an eV.", "Nothing tests how far the two crystals would react in time, or whether this interface could be grown. Other faces, endings or oxygen contents can give very different values."], "substrate": {"formula": "InGaAs2", "space_group": "P-4m2", "lattice_lengths_A": [4.129, 4.129, 5.929], "face": "(100)", "cells_in_the_ending": 1, "outer_planes_before_relaxing": "InAs, GaAs at 2.1 Å", "on_the_relaxed_bare_face": "each element's outermost atom lies at a depth of 0.0 Å for As, 0.6 Å for In and 2.2 Å for Ga", "hse06_gap_eV": 0.56, "r2scan_rvv10_gap_without_spin_orbit_coupling_eV": 0.33, "spin_orbit_coupling_included": true, "bare_ionisation_energy_eV": 4.94, "bare_electron_affinity_eV": 4.38}, "film": {"formula": "CaMg2Sb2", "space_group": "P-3m1", "lattice_lengths_A": [4.652, 4.652, 7.538], "face": "(0001)", "cells_in_the_ending": 1, "outer_planes_before_relaxing": "Mg, Sb at 0.9 Å, Ca at 2.8 Å", "on_the_relaxed_bare_face": "each element's outermost atom lies at a depth of 0.0 Å for Mg, 0.5 Å for Sb and 2.4 Å for Ca", "note": "The lattice lengths are the unstrained crystal's, and the bare levels the strained film's.", "hse06_gap_eV": 1.17, "r2scan_rvv10_gap_without_spin_orbit_coupling_eV": 1.15, "spin_orbit_coupling_included": true, "bare_ionisation_energy_eV": 4.13, "bare_electron_affinity_eV": 2.95}, "fit": "5 cells of CaMg₂Sb₂(0001) on 4 of InGaAs₂(100), with [1-100] along [010], in 97.9 Å² and 171 atoms; the film is strained by +2.5% and +2.0% in the plane and −1.3% along its normal", "values": {"valence_offset_eV": 0.04, "conduction_offset_eV": 0.66, "work_of_separation_J_per_m2": 0.77, "shortest_distance_across_A": 2.56, "interface_dipole_eV": -0.77, "alignment": "between types I and II, as the two valence edges are nearly level"}, "standard_errors": {}, "definitions": {"valence_offset_eV": "The film's valence edge less the substrate's.", "conduction_offset_eV": "The film's conduction edge less the substrate's.", "work_of_separation_J_per_m2": "The energy to part the interface into two relaxed slabs, with the film still strained.", "shortest_distance_across_A": "The shortest distance between an atom of the substrate and one of the film.", "interface_dipole_eV": "How far joining raises the film's levels against the substrate's, from where a common vacuum level puts them."}, "search": ["the learned potential PET-MAD, with D3's dispersion, relaxed 32 placings of 2 pairs of endings, and has a work of separation of 0.78 J/m² for this one", "InGaAs₂ ends, before relaxing and in one cell of its face, in InAs, GaAs at 2.1 Å", "CaMg₂Sb₂ ends, before relaxing and in one cell of its face, in Mg, Sb at 0.9 Å, Ca at 2.8 Å", "InGaAs₂'s indices are on its ordered cell's axes, and its (100) is the (110) face of its parent zincblende"], "other_endings": ["in the same DFT with InGaAs₂ ending in GaAs, InAs at 2.1 Å, which ranks 0.14 J/m² behind: valence offset +0.06 eV, conduction offset +0.68 eV, dipole −0.99 eV and work of separation 0.62 J/m², with a bare ionisation energy of 5.18 eV for InGaAs₂ and Mg–As nearest across (its joined cell's furthest atom, of Ga, moved 0.63 Å)"], "bonding": "shortest distance across 2.56 Å (Mg–As, the film's atom first); contacts within 1.17 times their covalent radii and 0.7 Å of both atoms' shortest: Mg–As 4.1 per nm² at 2.56–2.86 Å, Sb–In 3.1 per nm² at 2.94–3.04 Å, Mg–In 1.0 per nm² at 3.18 Å", "structure": {"cell_A": [[-8.257, 0.0, 0.0], [-4.129, -11.858, 0.0], [0.0, 0.0, 60.48]], "symbols": "Ga As In As Ga As In As Ga As In As Ga As In As Ga As In As Ga As In As Ga As In As Ga As In As Ga As In As Ga As In As Ga As In As Ga As In As Ga As In As Ga As In As Ga As In As Ga As In As Ga As In As Ga As In As Ga As In As Ga As In As Ga As In As Ga As In As Ga As In As Ga As In As Mg Sb Ca Sb Mg Mg Sb Ca Sb Mg Mg Sb Ca Sb Mg Mg Sb Ca Sb Mg Mg Sb Ca Sb Mg Mg Sb Ca Sb Mg Mg Sb Ca Sb Mg Mg Sb Ca Sb Mg Mg Sb Ca Sb Mg Mg Sb Ca Sb Mg Mg Sb Ca Sb Mg Mg Sb Ca Sb Mg Mg Sb Ca Sb Mg Mg Sb Ca Sb Mg Mg Sb Ca Sb Mg", "substrate_atoms": 96, "positions_from_the_learned_potential_A": [[-6.2, -3.36, 8.39], [-8.26, -4.46, 7.62], [-8.26, -5.9, 9.85], [-6.19, -1.58, 10.05], [-6.19, -2.98, 12.09], [-8.26, -4.36, 12.02], [-8.26, -5.93, 14.13], [-6.19, -1.6, 14.13], [-6.19, -2.96, 16.19], [-8.26, -4.33, 16.19], [-8.26, -5.93, 18.25], [-6.19, -1.6, 18.25], [-6.19, -2.96, 20.32], [-8.26, -4.33, 20.32], [-8.26, -5.93, 22.38], [-6.19, -1.6, 22.38], [-6.19, -2.96, 24.45], [-8.26, -4.33, 24.45], [-8.27, -5.89, 26.56], [-6.2, -1.56, 26.47], [-6.2, -2.9, 28.52], [-8.24, -4.28, 28.65], [-8.25, -5.92, 30.69], [-6.16, -1.62, 30.58], [-2.07, -3.36, 8.39], [-4.13, -4.46, 7.62], [-4.13, -5.9, 9.85], [-2.07, -1.58, 10.05], [-2.06, -2.98, 12.09], [-4.13, -4.36, 12.02], [-4.13, -5.93, 14.13], [-2.06, -1.6, 14.13], [-2.06, -2.96, 16.19], [-4.13, -4.33, 16.19], [-4.13, -5.93, 18.25], [-2.06, -1.6, 18.25], [-2.06, -2.96, 20.32], [-4.13, -4.33, 20.32], [-4.13, -5.93, 22.38], [-2.06, -1.6, 22.38], [-2.06, -2.96, 24.45], [-4.13, -4.33, 24.45], [-4.13, -5.94, 26.48], [-2.06, -1.59, 26.48], [-2.08, -2.93, 28.52], [-4.15, -4.29, 28.53], [-4.14, -6.21, 30.23], [-2.18, -1.7, 30.57], [-6.2, -9.29, 8.39], [-8.26, -10.39, 7.62], [-8.26, -11.83, 9.85], [-6.19, -7.51, 10.05], [-6.19, -8.91, 12.09], [-8.26, -10.29, 12.02], [-4.13, 0.0, 14.13], [-6.19, -7.53, 14.13], [-6.19, -8.89, 16.19], [-8.26, -10.26, 16.19], [-4.13, 0.0, 18.25], [-6.19, -7.53, 18.25], [-6.19, -8.89, 20.32], [-8.26, -10.26, 20.32], [-4.13, 0.0, 22.38], [-6.19, -7.53, 22.38], [-6.19, -8.89, 24.45], [-8.26, -10.26, 24.45], [-8.24, -11.84, 26.53], [-6.21, -7.51, 26.48], [-6.19, -8.82, 28.55], [-8.22, -10.21, 28.6], [-8.27, -11.78, 30.68], [-6.23, -7.66, 30.75], [-10.33, -9.29, 8.39], [-4.13, -10.39, 7.62], [-4.13, -11.83, 9.85], [-10.32, -7.51, 10.05], [-10.32, -8.91, 12.09], [-4.13, -10.29, 12.02], [0.0, 0.0, 14.13], [-10.32, -7.53, 14.13], [-10.32, -8.89, 16.19], [-4.13, -10.26, 16.19], [0.0, 0.0, 18.25], [-10.32, -7.53, 18.25], [-10.32, -8.89, 20.32], [-4.13, -10.26, 20.32], [0.0, 0.0, 22.38], [-10.32, -7.53, 22.38], [-10.32, -8.89, 24.45], [-4.13, -10.26, 24.45], [-4.14, -11.81, 26.57], [-10.32, -7.53, 26.49], [-10.32, -8.94, 28.51], [-4.16, -10.25, 28.71], [-8.32, -0.22, 30.66], [-10.26, -7.56, 30.51], [-8.5, -10.27, 52.86], [-9.88, -7.91, 52.33], [-7.11, -7.91, 50.41], [-8.49, -10.28, 48.62], [-9.87, -7.9, 47.73], [-8.49, -10.28, 45.73], [-9.87, -7.9, 44.84], [-7.12, -7.9, 43.01], [-8.49, -10.28, 41.18], [-9.87, -7.9, 40.29], [-8.49, -10.28, 38.29], [-9.85, -7.91, 37.39], [-7.11, -7.93, 35.64], [-8.45, -10.43, 33.42], [-10.02, -8.04, 33.03], [-8.5, -0.79, 52.86], [-5.75, -10.28, 52.33], [-11.24, -10.28, 50.41], [-8.49, -0.79, 48.62], [-5.74, -10.28, 47.73], [-8.49, -0.79, 45.73], [-5.74, -10.27, 44.84], [-11.25, -10.28, 43.01], [-8.49, -0.79, 41.18], [-5.74, -10.28, 40.29], [-8.49, -0.79, 38.29], [-5.76, -10.29, 37.42], [-11.27, -10.29, 35.62], [-0.34, -0.46, 33.68], [-5.77, -9.69, 32.69], [-8.5, -5.53, 52.86], [-1.62, -3.16, 52.33], [-7.11, -3.16, 50.41], [-8.49, -5.53, 48.62], [-1.61, -3.16, 47.73], [-8.49, -5.53, 45.73], [-1.62, -3.16, 44.84], [-7.12, -3.16, 43.01], [-8.49, -5.53, 41.18], [-1.61, -3.16, 40.29], [-8.49, -5.53, 38.29], [-1.6, -3.14, 37.39], [-7.11, -3.19, 35.6], [-8.53, -5.43, 33.58], [-1.74, -2.93, 32.84], [-4.37, -3.16, 52.86], [-5.75, -0.79, 52.33], [-2.99, -0.79, 50.41], [-4.37, -3.16, 48.62], [-5.74, -0.79, 47.73], [-4.37, -3.16, 45.73], [-5.74, -0.79, 44.84], [-2.99, -0.79, 43.01], [-4.37, -3.16, 41.18], [-5.74, -0.79, 40.29], [-4.37, -3.16, 38.29], [-5.75, -0.79, 37.39], [-3.02, -0.77, 35.54], [-4.36, -3.29, 33.93], [-5.88, -1.09, 33.1], [-4.37, -7.9, 52.86], [-5.75, -5.53, 52.33], [-2.99, -5.53, 50.41], [-4.37, -7.9, 48.62], [-5.74, -5.53, 47.73], [-4.37, -7.9, 45.73], [-5.74, -5.53, 44.84], [-2.99, -5.53, 43.01], [-4.37, -7.9, 41.18], [-5.74, -5.53, 40.29], [-4.37, -7.9, 38.29], [-5.76, -5.53, 37.43], [-2.97, -5.49, 35.65], [-4.34, -7.86, 34.19], [-5.7, -5.64, 33.16]], "relaxed_positions_A": [[-6.2, -3.36, 8.39], [-8.26, -4.46, 7.62], [-8.26, -5.9, 9.85], [-6.19, -1.58, 10.05], [-6.19, -2.98, 12.09], [-8.26, -4.36, 12.02], [-8.26, -5.93, 14.13], [-6.19, -1.6, 14.13], [-6.19, -2.96, 16.19], [-8.26, -4.33, 16.19], [-8.26, -5.93, 18.25], [-6.19, -1.6, 18.25], [-6.19, -2.96, 20.32], [-8.26, -4.33, 20.32], [-8.26, -5.93, 22.38], [-6.19, -1.6, 22.38], [-6.19, -2.96, 24.45], [-8.26, -4.33, 24.45], [-8.27, -5.89, 26.57], [-6.2, -1.56, 26.47], [-6.19, -2.9, 28.52], [-8.24, -4.28, 28.66], [-8.25, -5.94, 30.7], [-6.16, -1.62, 30.57], [-2.07, -3.36, 8.39], [-4.13, -4.46, 7.62], [-4.13, -5.9, 9.85], [-2.07, -1.58, 10.05], [-2.06, -2.98, 12.09], [-4.13, -4.36, 12.02], [-4.13, -5.93, 14.13], [-2.06, -1.6, 14.13], [-2.06, -2.96, 16.19], [-4.13, -4.33, 16.19], [-4.13, -5.93, 18.25], [-2.06, -1.6, 18.25], [-2.06, -2.96, 20.32], [-4.13, -4.33, 20.32], [-4.13, -5.93, 22.38], [-2.06, -1.6, 22.38], [-2.06, -2.96, 24.45], [-4.13, -4.33, 24.45], [-4.13, -5.94, 26.49], [-2.05, -1.59, 26.47], [-2.09, -2.93, 28.52], [-4.16, -4.3, 28.55], [-4.14, -6.21, 30.27], [-2.18, -1.69, 30.57], [-6.2, -9.29, 8.39], [-8.26, -10.39, 7.62], [-8.26, -11.83, 9.85], [-6.19, -7.51, 10.05], [-6.19, -8.91, 12.09], [-8.26, -10.29, 12.02], [-4.13, 0.0, 14.13], [-6.19, -7.53, 14.13], [-6.19, -8.89, 16.19], [-8.26, -10.26, 16.19], [-4.13, 0.0, 18.25], [-6.19, -7.53, 18.25], [-6.19, -8.89, 20.32], [-8.26, -10.26, 20.32], [-4.13, 0.0, 22.38], [-6.19, -7.53, 22.38], [-6.19, -8.89, 24.45], [-8.26, -10.26, 24.45], [-8.24, -11.85, 26.54], [-6.21, -7.5, 26.47], [-6.19, -8.81, 28.53], [-8.22, -10.22, 28.6], [-8.28, -11.78, 30.7], [-6.23, -7.68, 30.73], [-10.33, -9.29, 8.39], [-4.13, -10.39, 7.62], [-4.13, -11.83, 9.85], [-10.32, -7.51, 10.05], [-10.32, -8.91, 12.09], [-4.13, -10.29, 12.02], [0.0, 0.0, 14.13], [-10.32, -7.53, 14.13], [-10.32, -8.89, 16.19], [-4.13, -10.26, 16.19], [0.0, 0.0, 18.25], [-10.32, -7.53, 18.25], [-10.32, -8.89, 20.32], [-4.13, -10.26, 20.32], [0.0, 0.0, 22.38], [-10.32, -7.53, 22.38], [-10.32, -8.89, 24.45], [-4.13, -10.26, 24.45], [-4.14, -11.81, 26.58], [-10.32, -7.53, 26.48], [-10.33, -8.94, 28.5], [-4.17, -10.25, 28.7], [-8.32, -0.22, 30.67], [-10.26, -7.57, 30.5], [-8.49, -10.27, 52.9], [-9.87, -7.9, 52.37], [-7.11, -7.9, 50.45], [-8.49, -10.27, 48.67], [-9.87, -7.9, 47.77], [-8.49, -10.27, 45.77], [-9.87, -7.9, 44.88], [-7.11, -7.9, 43.05], [-8.49, -10.27, 41.23], [-9.87, -7.9, 40.34], [-8.49, -10.27, 38.33], [-9.84, -7.91, 37.42], [-7.1, -7.92, 35.67], [-8.46, -10.44, 33.42], [-10.02, -8.04, 33.01], [-8.49, -0.79, 52.9], [-5.74, -10.27, 52.37], [-11.24, -10.27, 50.45], [-8.49, -0.79, 48.67], [-5.74, -10.27, 47.77], [-8.49, -0.79, 45.77], [-5.74, -10.27, 44.88], [-11.24, -10.27, 43.05], [-8.49, -0.79, 41.23], [-5.74, -10.27, 40.34], [-8.49, -0.79, 38.33], [-5.76, -10.29, 37.46], [-11.27, -10.28, 35.65], [-0.33, -0.46, 33.69], [-5.77, -9.7, 32.69], [-8.49, -5.53, 52.9], [-1.61, -3.16, 52.37], [-7.11, -3.16, 50.45], [-8.49, -5.53, 48.67], [-1.61, -3.16, 47.77], [-8.49, -5.53, 45.77], [-1.61, -3.16, 44.88], [-7.11, -3.16, 43.05], [-8.49, -5.53, 41.23], [-1.61, -3.16, 40.34], [-8.49, -5.53, 38.33], [-1.59, -3.14, 37.42], [-7.1, -3.19, 35.64], [-8.53, -5.43, 33.58], [-1.73, -2.93, 32.85], [-4.36, -3.16, 52.9], [-5.74, -0.79, 52.37], [-2.98, -0.79, 50.45], [-4.36, -3.16, 48.67], [-5.74, -0.79, 47.77], [-4.36, -3.16, 45.77], [-5.74, -0.79, 44.88], [-2.98, -0.79, 43.05], [-4.36, -3.16, 41.23], [-5.74, -0.79, 40.34], [-4.36, -3.16, 38.33], [-5.74, -0.78, 37.42], [-3.01, -0.76, 35.56], [-4.35, -3.28, 33.94], [-5.87, -1.1, 33.1], [-4.36, -7.9, 52.9], [-5.74, -5.53, 52.37], [-2.98, -5.53, 50.45], [-4.36, -7.9, 48.67], [-5.74, -5.53, 47.77], [-4.36, -7.9, 45.77], [-5.74, -5.53, 44.88], [-2.98, -5.53, 43.05], [-4.36, -7.9, 41.23], [-5.74, -5.53, 40.34], [-4.36, -7.9, 38.33], [-5.76, -5.53, 37.47], [-2.96, -5.49, 35.68], [-4.34, -7.85, 34.18], [-5.7, -5.62, 33.18]], "largest_force_eV_per_A": 0.023}, "run_times": ["structure search with the learned potential PET-MAD and D3 (171 atoms): 211 s on 16 vCPUs (AMD EPYC).", "r²SCAN+rVV10 potentials and edges of a bulk crystal in our DFT code, 2 runs (4 to 5 atoms): 6 s each on 16 vCPUs (AMD EPYC, Intel Xeon).", "HSE06 band edges of a bulk crystal in our DFT code, 2 runs (4 to 5 atoms): 7 s each on 16 vCPUs (AMD EPYC).", "r²SCAN+rVV10 relaxation of a slab in our DFT code, 5 runs (75 to 171 atoms): 39 to 875 s each on 16 vCPUs (AMD EPYC, Intel Xeon).", "r²SCAN+rVV10 single point of a slab in our DFT code, 5 runs (75 to 171 atoms): 51 to 847 s each on 16 vCPUs (AMD EPYC, Intel Xeon)."]}